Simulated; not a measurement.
{"series": "Core-level shifts of Zn in In₀.₅Ga₀.₅As, with In and Ga in alternate (001) planes (the real alloy is mostly random)", "what_changes": "its site, its partner and the charge", "about": "These values are gathered from the members' own records, and the series may have further members that aren't given here. A pair of members is compared in the methods that have both. The methods disagree on it if two put it in opposite orders, each by more than any stated margin, and it's otherwise too close to tell if one is within that margin. Signs are counted likewise. A percentage is null where the mean size is within the margin. Agreement between methods doesn't show that they're right.", "quantities": [{"quantity": "its Zn 2p shift, against the line of Zn_Ga(-1) in the same crystal, in eV", "methods_and_checks": ["Each is a ΔSCF shift in VASP, with a whole core hole, on r²SCAN's structure in a cell of 216 sites, and is positive for a higher binding energy. A small v is a vacancy. This method missed its lab check: r²SCAN's shifts of hosts' atoms were a mean 56% off those measured for the same bonds at surfaces, at interfaces and in films, mostly too large at charged defects and too small at neutral ones, and its shifts of guests were 89% off. That of Si–H in silicon had the wrong sign, and no metal's line was checked. With one k-point, atoms that should be alike beside a deep defect in silicon can differ in their places and shifts, and the most shifted of them is the one given. This host's narrow gap probably gives it the same error."], "members": [{"member": "S_As–Zn_Ga(0)", "note": "The Zn has 3 As at 2.45 to 2.46 Å and 1 S at 2.58 Å.", "r²SCAN": 0.5, "HSE06": 0.51, "PBEsol": 0.43}, {"member": "Si_Ga–Zn_Ga(0)", "note": "The Zn has 4 As at 2.46 to 2.53 Å.", "r²SCAN": 0.28, "HSE06": 0.29, "PBEsol": 0.26}, {"member": "Si_In–Zn_Ga(0)", "note": "The Zn has 4 As at 2.46 to 2.54 Å.", "r²SCAN": 0.27, "HSE06": 0.28, "PBEsol": 0.25}, {"member": "Sn_In–Zn_Ga(0)", "note": "The Zn has 4 As at 2.46 to 2.51 Å.", "r²SCAN": 0.26, "HSE06": 0.26, "PBEsol": 0.24}, {"member": "Te_As–Zn_Ga(0)", "note": "The Zn has 3 As at 2.43 to 2.44 Å and 1 Te at 2.74 Å.", "r²SCAN": 0.43, "HSE06": 0.44, "PBEsol": 0.39}, {"member": "Zn_Ga–H_i(0)", "note": "The Zn has 3 As at 2.39 to 2.42 Å.", "r²SCAN": 0.71, "HSE06": 0.72, "PBEsol": 0.63}, {"member": "Zn_Ga–v_As(+2)", "note": "The Zn has 3 As at 2.39 to 2.40 Å.", "r²SCAN": 1.09, "HSE06": 1.13, "PBEsol": 1.0}, {"member": "Zn_Ga–v_As(0)", "note": "The Zn has 3 As at 2.39 to 2.40 Å.", "r²SCAN": 0.7, "HSE06": 0.73, "PBEsol": 0.62}], "agreement": {"margin": 0.1, "all methods": {"on_each_member's_sign": {"agree": 8, "disagree": 0}, "on_each_pair's_order": {"agree": 23, "disagree": 0, "too_close_to_tell": 5}}, "HSE06 against r²SCAN": {"on_each_member's_sign": {"agree": 8, "disagree": 0}, "on_each_pair's_order": {"agree": 23, "disagree": 0, "too_close_to_tell": 5}, "mean_difference": 0.015, "mean_absolute_difference_as_percent_of_the_mean_size": 2.8, "mean_absolute_difference_in_changes_between_members_as_percent_of_their_mean_size": 4.1}, "PBEsol against r²SCAN": {"on_each_member's_sign": {"agree": 8, "disagree": 0}, "on_each_pair's_order": {"agree": 23, "disagree": 0, "too_close_to_tell": 5}, "mean_difference": -0.0525, "mean_absolute_difference_as_percent_of_the_mean_size": 9.9, "mean_absolute_difference_in_changes_between_members_as_percent_of_their_mean_size": 10.7}}}]}